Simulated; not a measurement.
{"material": "P6₃/mmc CuAlO₂(10-10) on Pm-3m SrTiO₃(100)", "family": "junctions of semiconductors and insulators", "design": {"substrate": "SrTiO3", "film": "CuAlO2 P6_3/mmc", "fit": 1}, "method": "One abrupt interface between two stoichiometric slabs in vacuum, at 0 K, with the film strained to the substrate. Indices are on the axes of each space group's standard setting. Each crystal was relaxed beforehand in r²SCAN+rVV10 in VASP. The learned potential PET-MAD ranked its faces and endings, and with D3 chose the arrangement, and but for magnetic metals and some other magnets set the film's thinning and inner displacements and each slab's far face, which DFT holds as they are. r²SCAN+rVV10 in our DFT code (PAW, 480 eV, dipole correction) relaxed up to 6 Å on each side of the interface, and the same atoms of each slab alone, for up to three pairs of endings. The values are those of the pair with the highest work of separation less the cost of its two cuts, which is the potential's less what the bare slabs gain in DFT. Band edges are those of the unstrained bulk crystals in HSE06, plus any spin–orbit shift from r²SCAN in VASP, lined up by the atoms' potentials in each slab's middle, and followed to the interface along any field there.", "check_against_measurements": {"summary": "The valence offsets were compared with published measurements on 103 pairs, whatever face was measured, and the conduction offsets on 40, many of them derived from measured gaps. They were 0.91 and 0.93 eV off (root mean square). Half of the valence offsets were within 0.38 eV, but 19 missed by over 1 eV, and the worst by 3.9 eV. Sorted afterwards, those with a face that is said to be made neutral by a partly filled plane, or with a warning of a field, did no better than predicting no change, and those with a gap of over 6 eV were about 1.2 eV off. The work and the dipole are unchecked. About a fifth of the library was added after this comparison: most of its magnets, ordered alloys and semimetals, every crystal of over 24 atoms, and those with Pr, Nd or a noble gas.", "properties": {"valence offset": {"bar": "missed, with a mean error in a change of 0.92 eV, against a bar of 0.35 and 1.76 for predicting no change", "least_change_taken_as_resolved": "0.95 eV"}, "conduction offset": {"bar": "missed, with a mean error in a change of 0.70 eV, against a bar of 0.35 and 1.42 for predicting no change", "least_change_taken_as_resolved": "0.95 eV"}}}, "warnings": ["Nothing tests how far the two crystals would react in time, or whether this interface could be grown. Other faces, endings or oxygen contents can give very different values."], "substrate": {"formula": "SrTiO3", "space_group": "Pm-3m", "lattice_lengths_A": [3.902, 3.902, 3.902], "face": "(100)", "cells_in_the_ending": 1, "outer_planes_before_relaxing": "TiO₂, SrO at 2.0 Å", "on_the_relaxed_bare_face": "each element's outermost atom lies at a depth of 0.0 Å for O, 0.1 Å for Ti and 1.8 Å for Sr", "hse06_gap_eV": 3.34, "r2scan_rvv10_gap_without_spin_orbit_coupling_eV": 2.27, "spin_orbit_coupling_included": true, "bare_ionisation_energy_eV": 7.15, "bare_electron_affinity_eV": 3.82}, "film": {"formula": "CuAlO2", "space_group": "P6_3/mmc", "lattice_lengths_A": [2.834, 2.834, 11.297], "face": "(10-10)", "cells_in_the_ending": 1, "outer_planes_before_relaxing": "CuO₂, Al₂ at 0.8 Å, CuO₂ at 1.6 Å, CuO₂ at 2.5 Å", "on_the_relaxed_bare_face": "each element's outermost atom lies at a depth of 0.0 Å for Cu, 0.0 Å for O and 0.9 Å for Al", "note": "The lattice lengths are the unstrained crystal's, and the bare levels the strained film's.", "hse06_gap_eV": 3.5, "r2scan_rvv10_gap_without_spin_orbit_coupling_eV": 2.26, "spin_orbit_coupling_included": true, "bare_ionisation_energy_eV": 6.4, "bare_electron_affinity_eV": 2.89}, "fit": "2 cells of CuAlO₂(10-10) on 4 of SrTiO₃(100), with [1-210] along [011], in 60.9 Å² and 228 atoms; the film is strained by −2.3% and −2.6% in the plane and +1.3% along its normal", "values": {"valence_offset_eV": 1.42, "conduction_offset_eV": 1.59, "work_of_separation_J_per_m2": 0.91, "shortest_distance_across_A": 1.95, "interface_dipole_eV": 0.67, "alignment": "staggered (type II), with the lower conduction edge in SrTiO₃ and the higher valence edge in CuAlO₂"}, "standard_errors": {}, "definitions": {"valence_offset_eV": "The film's valence edge less the substrate's.", "conduction_offset_eV": "The film's conduction edge less the substrate's.", "work_of_separation_J_per_m2": "The energy to part the interface into two relaxed slabs, with the film still strained.", "shortest_distance_across_A": "The shortest distance between an atom of the substrate and one of the film.", "interface_dipole_eV": "How far joining raises the film's levels against the substrate's, from where a common vacuum level puts them."}, "search": ["the learned potential PET-MAD, with D3's dispersion, relaxed 32 placings of 2 pairs of endings, and has a work of separation of 0.97 J/m² for this one", "SrTiO₃ ends, before relaxing and in one cell of its face, in TiO₂, SrO at 2.0 Å", "CuAlO₂ ends, before relaxing and in one cell of its face, in CuO₂, Al₂ at 0.8 Å, CuO₂ at 1.6 Å, CuO₂ at 2.5 Å"], "other_endings": ["in the same DFT with SrTiO₃ ending in SrO, TiO₂ at 2.0 Å, which ranks 0.39 J/m² behind: valence offset −1.06 eV, conduction offset −0.89 eV, dipole +0.75 eV and work of separation 0.53 J/m², with a bare ionisation energy of 4.59 eV for SrTiO₃ and Cu–O nearest across (its joined cell's furthest atom, of Cu, moved 0.50 Å)"], "bonding": "shortest distance across 1.95 Å (Al–O, the film's atom first); contacts within 1.17 times their covalent radii and 0.7 Å of both atoms' shortest: Al–O 3.3 per nm² at 1.95–1.96 Å, O–Ti 4.9 per nm² at 1.96–2.24 Å, Cu–Ti 3.3 per nm² at 2.56–3.38 Å", "structure": {"cell_A": [[3.902, 3.902, 0.0], [-7.804, 7.804, 0.0], [0.0, 0.0, 51.84]], "symbols": "Sr O Ti O O Sr O Ti O O Sr O Ti O O Sr O Ti O O Sr O Ti O O Sr O Ti O O Sr O Ti O O Sr O Ti O O Sr O Ti O O Sr O Ti O O Sr O Ti O O Sr O Ti O O Sr O Ti O O Sr O Ti O O Sr O Ti O O Sr O Ti O O Sr O Ti O O Sr O Ti O O Sr O Ti O O Sr O Ti O O Cu O O Al Al Cu O O Cu O O Al Al Cu O O Cu O O Al Al Cu O O Cu O O Al Al Cu O O Cu O O Al Al Cu O O Cu O O Al Al Cu O O Cu O O Al Al Cu O O Cu O O Al Al Cu O O Cu O O Al Al Cu O O Cu O O Al Al Cu O O Cu O O Al Al Cu O O Cu O O Al Al Cu O O Cu O O Al Al Cu O O Cu O O Al Al Cu O O Cu O O Al Al Cu O O Cu O O Al Al Cu O O", "substrate_atoms": 100, "positions_from_the_learned_potential_A": [[-3.9, 3.9, 6.88], [-1.95, 5.85, 6.67], [-1.95, 5.85, 8.57], [-3.9, 5.85, 8.61], [-1.95, 3.9, 8.61], [-3.9, 3.9, 10.62], [-1.95, 5.85, 10.58], [-1.95, 5.85, 12.51], [-3.9, 5.85, 12.51], [-1.95, 3.9, 12.51], [-3.9, 3.9, 14.47], [-1.95, 5.85, 14.47], [-1.95, 5.85, 16.42], [-3.9, 5.85, 16.42], [-1.95, 3.9, 16.42], [-3.9, 3.9, 18.37], [-1.95, 5.85, 18.37], [-1.96, 5.85, 20.3], [-3.84, 5.74, 20.31], [-1.81, 3.87, 20.32], [-3.94, 3.94, 22.27], [-1.74, 5.65, 22.33], [-2.1, 6.03, 24.17], [-3.89, 5.87, 23.96], [-1.86, 3.73, 24.92], [-3.9, 7.81, 6.88], [-1.95, 9.75, 6.67], [-5.85, 5.85, 8.57], [-3.9, 9.75, 8.61], [-1.95, 7.8, 8.61], [-3.9, 7.8, 10.62], [-1.95, 9.75, 10.58], [-1.95, 9.76, 12.51], [-3.9, 9.76, 12.51], [-1.95, 7.8, 12.51], [-3.9, 7.8, 14.47], [-1.95, 9.76, 14.47], [-1.95, 9.76, 16.42], [-3.9, 9.76, 16.42], [-1.95, 7.8, 16.42], [-3.9, 7.8, 18.37], [-1.95, 9.76, 18.37], [-2.0, 9.79, 20.3], [-3.91, 9.83, 20.33], [-2.0, 7.75, 20.3], [-3.91, 7.81, 22.17], [-5.75, 5.75, 22.12], [-2.1, 9.9, 23.99], [-3.88, 9.74, 23.72], [-1.96, 7.8, 23.96], [-7.8, 7.81, 6.88], [-5.86, 9.75, 6.67], [1.95, 1.95, 8.57], [-0.0, 1.95, 8.61], [-5.85, 7.8, 8.61], [-7.8, 7.8, 10.62], [-5.85, 9.75, 10.58], [-5.85, 9.76, 12.51], [0.0, 1.95, 12.51], [-5.85, 7.8, 12.51], [0.0, 0.0, 14.47], [-5.85, 9.76, 14.47], [-5.85, 9.76, 16.42], [0.0, 1.95, 16.42], [-5.85, 7.8, 16.42], [0.0, 0.0, 18.37], [-5.85, 9.76, 18.37], [1.89, 1.99, 20.31], [-0.02, 1.84, 20.3], [-5.77, 7.82, 20.32], [3.79, 3.99, 22.3], [1.77, 2.13, 22.25], [1.94, 1.94, 24.13], [0.11, 1.82, 24.45], [-5.85, 7.78, 23.72], [0.0, 3.9, 6.88], [1.95, 5.85, 6.67], [-1.95, 1.95, 8.57], [-0.0, 5.85, 8.61], [1.95, 3.9, 8.61], [0.0, 3.9, 10.62], [1.95, 5.85, 10.58], [1.95, 5.85, 12.51], [0.0, 5.85, 12.51], [1.95, 3.9, 12.51], [0.0, 3.9, 14.47], [1.95, 5.85, 14.47], [1.95, 5.85, 16.42], [0.0, 5.85, 16.42], [1.95, 3.9, 16.42], [0.0, 3.9, 18.37], [1.95, 5.85, 18.37], [1.91, 5.89, 20.24], [0.05, 5.96, 20.3], [1.86, 3.93, 20.32], [-0.02, 3.9, 22.49], [1.87, 5.92, 22.56], [1.94, 5.83, 24.4], [0.09, 5.73, 24.87], [2.07, 3.78, 24.47], [-0.43, 2.35, 45.17], [-1.73, 3.66, 45.12], [0.88, 1.05, 45.12], [-1.27, 5.15, 44.25], [-5.43, 9.31, 44.25], [-2.38, 8.21, 43.43], [-1.08, 6.91, 43.52], [-3.67, 9.5, 43.52], [0.55, 3.33, 42.56], [-0.74, 4.61, 42.55], [1.83, 2.04, 42.56], [-2.39, 4.32, 41.77], [-6.27, 8.19, 41.78], [-3.35, 7.23, 40.96], [-2.07, 5.95, 40.94], [-4.63, 8.51, 40.95], [-0.42, 2.35, 40.11], [-1.72, 3.64, 40.11], [0.86, 1.06, 40.11], [-1.4, 5.28, 39.28], [-5.3, 9.18, 39.28], [-2.38, 8.21, 38.45], [-1.09, 6.93, 38.45], [-3.66, 9.49, 38.45], [0.55, 3.33, 37.62], [-0.74, 4.61, 37.63], [1.84, 2.05, 37.63], [-2.38, 4.3, 36.8], [-6.28, 8.2, 36.8], [-3.35, 7.23, 35.97], [-2.06, 5.95, 35.97], [-4.64, 8.51, 35.97], [-0.42, 2.35, 35.14], [-1.71, 3.63, 35.14], [0.86, 1.07, 35.14], [-1.4, 5.28, 34.31], [-5.3, 9.18, 34.31], [-2.38, 8.21, 33.48], [-1.09, 6.93, 33.48], [-3.66, 9.49, 33.48], [0.55, 3.33, 32.65], [-0.74, 4.61, 32.65], [1.84, 2.05, 32.65], [-2.38, 4.3, 31.82], [-6.28, 8.2, 31.82], [-3.35, 7.23, 31.0], [-2.07, 5.94, 31.01], [-4.64, 8.52, 31.0], [-0.44, 2.37, 30.16], [-1.72, 3.64, 30.14], [0.84, 1.08, 30.19], [-1.41, 5.29, 29.27], [-5.34, 9.21, 29.37], [-2.4, 8.19, 28.55], [-1.11, 6.93, 28.54], [-3.69, 9.51, 28.54], [0.49, 3.38, 27.66], [-0.78, 4.66, 27.53], [1.78, 2.1, 27.74], [-2.43, 4.33, 26.65], [-6.29, 8.21, 26.93], [-3.58, 7.44, 26.07], [-2.23, 6.11, 26.14], [-4.94, 8.82, 25.91], [1.52, 4.3, 45.17], [0.22, 5.61, 45.12], [2.83, 3.0, 45.12], [0.68, 7.1, 44.25], [-3.48, 11.26, 44.25], [-4.33, 6.25, 43.43], [-3.03, 4.96, 43.52], [-5.62, 7.55, 43.52], [2.5, 5.28, 42.56], [1.22, 6.56, 42.55], [3.78, 3.99, 42.56], [-0.44, 6.27, 41.77], [-4.31, 10.14, 41.78], [-1.4, 9.18, 40.96], [-0.12, 7.9, 40.94], [-2.68, 10.46, 40.95], [1.53, 4.3, 40.11], [0.23, 5.59, 40.11], [2.82, 3.01, 40.11], [0.55, 7.23, 39.28], [-3.35, 11.13, 39.28], [-4.33, 6.26, 38.45], [-3.04, 4.97, 38.45], [-5.61, 7.54, 38.45], [2.5, 5.28, 37.62], [1.21, 6.56, 37.63], [3.79, 4.0, 37.63], [-0.43, 6.25, 36.8], [-4.33, 10.16, 36.8], [-1.4, 9.18, 35.97], [-0.11, 7.9, 35.97], [-2.69, 10.46, 35.97], [1.53, 4.3, 35.14], [0.24, 5.58, 35.14], [2.81, 3.02, 35.14], [0.55, 7.23, 34.31], [-3.35, 11.13, 34.31], [-4.33, 6.26, 33.48], [-3.04, 4.97, 33.48], [-5.61, 7.54, 33.48], [2.5, 5.28, 32.65], [1.21, 6.56, 32.65], [3.79, 4.0, 32.65], [-0.43, 6.25, 31.82], [-4.33, 10.16, 31.82], [-1.39, 9.18, 31.0], [-0.11, 7.89, 31.01], [-2.69, 10.46, 31.0], [1.51, 4.32, 30.16], [0.23, 5.59, 30.14], [2.8, 3.04, 30.19], [0.53, 7.24, 29.27], [-3.37, 11.15, 29.38], [-4.31, 6.28, 28.55], [-3.05, 4.99, 28.54], [-5.63, 7.57, 28.54], [2.46, 5.32, 27.7], [1.2, 6.57, 27.56], [3.75, 4.03, 27.67], [-0.46, 6.31, 26.66], [-4.33, 10.17, 26.93], [-1.48, 9.26, 26.42], [-0.25, 8.02, 26.23], [-2.76, 10.55, 26.07]], "relaxed_positions_A": [[-3.9, 3.9, 6.88], [-1.95, 5.85, 6.67], [-1.95, 5.85, 8.57], [-3.9, 5.85, 8.61], [-1.95, 3.9, 8.61], [-3.9, 3.9, 10.62], [-1.95, 5.85, 10.58], [-1.95, 5.85, 12.51], [-3.9, 5.85, 12.51], [-1.95, 3.9, 12.51], [-3.9, 3.9, 14.47], [-1.95, 5.85, 14.47], [-1.95, 5.85, 16.42], [-3.9, 5.85, 16.42], [-1.95, 3.9, 16.42], [-3.9, 3.9, 18.37], [-1.95, 5.85, 18.37], [-1.96, 5.85, 20.32], [-3.84, 5.76, 20.31], [-1.83, 3.87, 20.31], [-3.94, 3.93, 22.29], [-1.74, 5.65, 22.32], [-2.11, 6.02, 24.19], [-3.89, 5.87, 23.96], [-1.86, 3.76, 24.89], [-3.9, 7.81, 6.88], [-1.95, 9.75, 6.67], [-5.85, 5.85, 8.57], [-3.9, 9.75, 8.61], [-1.95, 7.8, 8.61], [-3.9, 7.8, 10.62], [-1.95, 9.75, 10.58], [-1.95, 9.76, 12.51], [-3.9, 9.76, 12.51], [-1.95, 7.8, 12.51], [-3.9, 7.8, 14.47], [-1.95, 9.76, 14.47], [-1.95, 9.76, 16.42], [-3.9, 9.76, 16.42], [-1.95, 7.8, 16.42], [-3.9, 7.8, 18.37], [-1.95, 9.76, 18.37], [-1.99, 9.78, 20.32], [-3.92, 9.82, 20.34], [-2.0, 7.75, 20.3], [-3.91, 7.8, 22.18], [-5.75, 5.75, 22.13], [-2.11, 9.91, 24.02], [-3.88, 9.73, 23.71], [-1.97, 7.8, 23.96], [-7.8, 7.81, 6.88], [-5.86, 9.75, 6.67], [1.95, 1.95, 8.57], [-0.0, 1.95, 8.61], [-5.85, 7.8, 8.61], [-7.8, 7.8, 10.62], [-5.85, 9.75, 10.58], [-5.85, 9.76, 12.51], [0.0, 1.95, 12.51], [-5.85, 7.8, 12.51], [0.0, 0.0, 14.47], [-5.85, 9.76, 14.47], [-5.85, 9.76, 16.42], [0.0, 1.95, 16.42], [-5.85, 7.8, 16.42], [0.0, 0.0, 18.37], [-5.85, 9.76, 18.37], [1.9, 1.98, 20.33], [-0.03, 1.86, 20.3], [-5.78, 7.82, 20.32], [3.79, 3.99, 22.31], [1.76, 2.12, 22.25], [1.94, 1.94, 24.13], [0.11, 1.82, 24.46], [-5.85, 7.78, 23.71], [0.0, 3.9, 6.88], [1.95, 5.85, 6.67], [-1.95, 1.95, 8.57], [-0.0, 5.85, 8.61], [1.95, 3.9, 8.61], [0.0, 3.9, 10.62], [1.95, 5.85, 10.58], [1.95, 5.85, 12.51], [0.0, 5.85, 12.51], [1.95, 3.9, 12.51], [0.0, 3.9, 14.47], [1.95, 5.85, 14.47], [1.95, 5.85, 16.42], [0.0, 5.85, 16.42], [1.95, 3.9, 16.42], [0.0, 3.9, 18.37], [1.95, 5.85, 18.37], [1.92, 5.88, 20.25], [0.04, 5.94, 20.3], [1.87, 3.93, 20.32], [-0.01, 3.91, 22.48], [1.88, 5.92, 22.56], [1.95, 5.84, 24.41], [0.12, 5.75, 24.88], [2.07, 3.78, 24.46], [-0.42, 2.36, 45.18], [-1.73, 3.66, 45.12], [0.88, 1.05, 45.12], [-1.27, 5.15, 44.26], [-5.43, 9.31, 44.26], [-2.37, 8.21, 43.44], [-1.08, 6.91, 43.52], [-3.67, 9.5, 43.53], [0.55, 3.33, 42.56], [-0.73, 4.61, 42.56], [1.84, 2.05, 42.56], [-2.39, 4.32, 41.78], [-6.26, 8.19, 41.78], [-3.35, 7.23, 40.96], [-2.07, 5.95, 40.95], [-4.63, 8.51, 40.95], [-0.42, 2.36, 40.11], [-1.71, 3.64, 40.11], [0.87, 1.07, 40.12], [-1.4, 5.28, 39.28], [-5.3, 9.18, 39.29], [-2.37, 8.21, 38.46], [-1.09, 6.93, 38.45], [-3.66, 9.49, 38.46], [0.56, 3.33, 37.63], [-0.73, 4.61, 37.63], [1.84, 2.05, 37.63], [-2.37, 4.31, 36.8], [-6.27, 8.21, 36.8], [-3.35, 7.23, 35.97], [-2.06, 5.95, 35.97], [-4.64, 8.51, 35.97], [-0.42, 2.36, 35.14], [-1.71, 3.64, 35.14], [0.87, 1.08, 35.14], [-1.4, 5.28, 34.31], [-5.3, 9.18, 34.31], [-2.37, 8.21, 33.49], [-1.09, 6.93, 33.48], [-3.66, 9.49, 33.48], [0.56, 3.33, 32.65], [-0.73, 4.61, 32.66], [1.84, 2.05, 32.66], [-2.37, 4.31, 31.83], [-6.27, 8.21, 31.83], [-3.35, 7.23, 31.0], [-2.06, 5.95, 31.01], [-4.64, 8.52, 30.99], [-0.44, 2.37, 30.16], [-1.71, 3.65, 30.14], [0.84, 1.08, 30.19], [-1.41, 5.29, 29.28], [-5.33, 9.22, 29.38], [-2.4, 8.2, 28.57], [-1.11, 6.93, 28.53], [-3.69, 9.51, 28.53], [0.49, 3.39, 27.68], [-0.78, 4.66, 27.52], [1.78, 2.11, 27.74], [-2.43, 4.34, 26.67], [-6.3, 8.22, 26.93], [-3.57, 7.46, 26.07], [-2.23, 6.12, 26.14], [-4.93, 8.82, 25.92], [1.53, 4.31, 45.18], [0.22, 5.61, 45.12], [2.83, 3.0, 45.12], [0.68, 7.1, 44.26], [-3.48, 11.26, 44.26], [-4.32, 6.26, 43.44], [-3.03, 4.96, 43.52], [-5.62, 7.55, 43.53], [2.51, 5.28, 42.56], [1.22, 6.56, 42.56], [3.79, 4.0, 42.56], [-0.44, 6.27, 41.78], [-4.31, 10.14, 41.78], [-1.4, 9.19, 40.96], [-0.12, 7.9, 40.95], [-2.68, 10.46, 40.95], [1.53, 4.31, 40.11], [0.24, 5.6, 40.11], [2.82, 3.02, 40.12], [0.55, 7.23, 39.28], [-3.35, 11.13, 39.29], [-4.32, 6.26, 38.46], [-3.04, 4.98, 38.45], [-5.61, 7.54, 38.46], [2.51, 5.28, 37.63], [1.22, 6.56, 37.63], [3.79, 4.0, 37.63], [-0.42, 6.26, 36.8], [-4.32, 10.16, 36.8], [-1.4, 9.19, 35.97], [-0.11, 7.9, 35.97], [-2.68, 10.46, 35.97], [1.53, 4.31, 35.14], [0.24, 5.59, 35.14], [2.82, 3.03, 35.14], [0.55, 7.23, 34.31], [-3.35, 11.13, 34.31], [-4.32, 6.26, 33.49], [-3.04, 4.98, 33.48], [-5.61, 7.54, 33.48], [2.51, 5.28, 32.65], [1.22, 6.56, 32.66], [3.79, 4.0, 32.66], [-0.42, 6.26, 31.83], [-4.32, 10.16, 31.83], [-1.39, 9.18, 31.01], [-0.11, 7.9, 31.0], [-2.68, 10.47, 31.0], [1.52, 4.32, 30.16], [0.24, 5.6, 30.14], [2.81, 3.04, 30.19], [0.54, 7.25, 29.28], [-3.36, 11.15, 29.38], [-4.31, 6.29, 28.57], [-3.05, 4.99, 28.53], [-5.63, 7.57, 28.53], [2.46, 5.32, 27.71], [1.2, 6.58, 27.55], [3.75, 4.04, 27.67], [-0.46, 6.32, 26.67], [-4.33, 10.18, 26.93], [-1.48, 9.27, 26.42], [-0.24, 8.03, 26.22], [-2.76, 10.55, 26.06]], "largest_force_eV_per_A": 0.022}, "run_times": ["structure search with the learned potential PET-MAD and D3 (228 atoms): 692 s on 16 vCPUs (AMD EPYC).", "r²SCAN+rVV10 potentials and edges of a bulk crystal in our DFT code, 2 runs (5 to 8 atoms): 4 to 6 s each on 16 vCPUs (AMD EPYC, Intel Xeon).", "HSE06 band edges of a bulk crystal in our DFT code, 2 runs (5 to 8 atoms): 5 to 10 s each on 16 vCPUs (Intel Xeon).", "r²SCAN+rVV10 relaxation of a slab in our DFT code, 5 runs (100 to 228 atoms): 52 to 1,783 s each on 16 vCPUs (AMD EPYC).", "r²SCAN+rVV10 single point of a slab in our DFT code, 5 runs (100 to 228 atoms): 52 to 411 s each on 16 vCPUs (AMD EPYC)."]}